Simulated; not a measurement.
{"formula": "RaHgO2", "space_group": "R-3m", "property": "band gap", "method": {"name": "HSE06, without phonons or spin–orbit coupling, but for the values that name the coupling", "program": "dft", "known_error": "In our tests on 150 semiconductors to which it gave 1 to 4 eV, HSE06 missed the measured gap by 0.3 eV on average, and was up to about 1 eV too narrow in ionic ones."}, "notes": ["The change that spin–orbit coupling makes to the gap is from HSE06 made self-consistent with it.", "In our tests on 16 gaps under 4 eV, HSE06 with the coupling was 0.2 eV narrower than measured on average, and it can be 1 eV narrower in an ionic crystal.", "Coordinates of k are in the reciprocal axes of the conventional cell.", "The remaining notes are on the crystal's structure and ground state.", "Nearly all the compounds of Ra from which the hull is built are copies of like elements' compounds, so a missing competing phase is likelier than usual."], "structure": {"cell": {"a": 4.225, "c": 19.575}, "sites": [["Ra", "3a", 0, 0, 0], ["Hg", "3b", 0, 0, 0.5], ["O", "6c", 0, 0, 0.3998]], "relaxed_in": "r²SCAN+rVV10", "starting_structure": "a guess, made by putting other elements into another crystal's structure, with its cell estimated from like compounds, by learned potentials and a fit to DFT's volumes"}, "values": {"band_gap_eV": 3.64, "gap_type": "indirect", "valence_top_at": "zone-boundary point k = (0.5, 0, 0.5)", "conduction_bottom_at": "Γ", "least_direct_gap_eV": 3.91, "least_direct_gap_at": "zone-boundary point k = (0.5, 0, 0.5)", "band_gap_with_spin_orbit_eV": 3.51, "least_direct_gap_with_spin_orbit_eV": 3.7}, "ground_state": {"method": "r²SCAN+rVV10", "program": "dft", "energy_above_hull_meV_per_atom": 0, "band_gap_eV": 2.54, "band_gap_with_spin_orbit_eV": 2.45, "magnetic_order": "none"}, "run_times": {"this_property": ["HSE06 single point with band energies (4 atoms, 108 k-points, bands at 3 k-points): 15 s on 16 vCPUs (AMD EPYC).", "HSE06 single point (4 atoms, 32 k-points): 4 s on 16 vCPUs (AMD EPYC).", "HSE06+SOC single point (4 atoms, 32 k-points): 41 s on 16 vCPUs (AMD EPYC).", "Together these used 16 vCPU-minutes."]}}